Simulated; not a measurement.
{"series": "Adsorption of H2O on monoclinic HfO₂(-111)", "what_changes": "how the surface is ended", "about": "These values are gathered from the members' own records, and the series may have further members that aren't given here. A pair of members is compared in the methods that have both. The methods disagree on it if two put it in opposite orders, each by more than any stated margin, and it's otherwise too close to tell if one is within that margin. Signs are counted likewise. A percentage is null where the mean size is within the margin. Agreement between methods doesn't show that they're right.", "quantities": [{"quantity": "adsorption energy, in eV", "methods_and_checks": ["Plane-wave PAW DFT, with one adsorbate in a periodic slab's cell. A learned potential proposed the poses, r²SCAN+rVV10 relaxed the best, and the other functionals took its lowest structure, which they relaxed again on metals and left as it was elsewhere, so another form may be lower in them. Each value is for the lowest structure found in which the adsorbate stays whole, counted from the clean slab and the free adsorbate, and is negative for binding. A member that reacted in every start, or in effect in its lowest structure, is missing. Reactions weren't searched for and no barrier was calculated, so a member with no remark on a lower product may be only metastable too. Members can also differ in their cell, as each one's coverage shows, and unlike surfaces in their slab's thickness and in how fully they're ended."], "members": [{"member": "bare monoclinic HfO₂(-111)", "note": "0.8 per nm²; O bonded to the surface's Hf at 2.22 Å, hydrogen-bonded; the search also met a lower product of a reaction, at -1.67 eV in r²SCAN+rVV10", "r²SCAN+rVV10": -1.45, "rev-vdW-DF2": -1.27, "RPBE-D3": -1.08, "HSE06-D3": -1.35, "ωB97M-V": -1.4}, {"member": "chlorinated monoclinic HfO₂(-111), with 2.3 terminal Cl and 6.9 bridging Cl per nm²", "note": "0.8 per nm²; O bonded to the surface's Hf at 2.54 Å, hydrogen-bonded; its class is unchecked against measurements", "r²SCAN+rVV10": -0.39, "rev-vdW-DF2": -0.3, "RPBE-D3": -0.15, "HSE06-D3": -0.33, "ωB97M-V": -0.38}, {"member": "fluorinated monoclinic HfO₂(-111), with 18.3 F per nm²", "note": "0.8 per nm²; O bonded to the surface's Hf at 2.27 Å, hydrogen-bonded, with 1 Hf–F bond of the slab opened; counted from a metastable form of the clean slab; its class is unchecked against measurements", "r²SCAN+rVV10": -1.18, "rev-vdW-DF2": -0.97, "RPBE-D3": -0.72, "HSE06-D3": -1.12, "ωB97M-V": -1.15}, {"member": "hydroxylated monoclinic HfO₂(-111), with 2.3 terminal OH and 2.3 bridging OH per nm²", "note": "0.8 per nm²; O bonded to the surface's Hf at 2.29 Å, hydrogen-bonded; its class is unchecked against measurements", "r²SCAN+rVV10": -1.4, "rev-vdW-DF2": -1.23, "RPBE-D3": -1.11, "HSE06-D3": -1.31, "ωB97M-V": -1.38}, {"member": "hydroxylated monoclinic HfO₂(-111), with 2.3 terminal OH, 2.3 bridging OH and 2.3 H₂O per nm²", "note": "0.8 per nm²; O bonded to the surface's Hf at 2.28 Å, hydrogen-bonded; its class is unchecked against measurements", "r²SCAN+rVV10": -1.1, "rev-vdW-DF2": -0.92, "RPBE-D3": -0.77, "HSE06-D3": -1.01, "ωB97M-V": -1.03}], "agreement": {"margin": 0.05, "all methods": {"on_each_member's_sign": {"agree": 5, "disagree": 0}, "on_each_pair's_order": {"agree": 8, "disagree": 0, "too_close_to_tell": 2}}, "rev-vdW-DF2 against r²SCAN+rVV10": {"on_each_member's_sign": {"agree": 5, "disagree": 0}, "on_each_pair's_order": {"agree": 8, "disagree": 0, "too_close_to_tell": 2}, "mean_difference": 0.166, "mean_absolute_difference_as_percent_of_the_mean_size": 15.0, "mean_absolute_difference_in_changes_between_members_as_percent_of_their_mean_size": 10.3}, "RPBE-D3 against r²SCAN+rVV10": {"on_each_member's_sign": {"agree": 5, "disagree": 0}, "on_each_pair's_order": {"agree": 8, "disagree": 0, "too_close_to_tell": 2}, "mean_difference": 0.338, "mean_absolute_difference_as_percent_of_the_mean_size": 30.6, "mean_absolute_difference_in_changes_between_members_as_percent_of_their_mean_size": 21.5}, "HSE06-D3 against r²SCAN+rVV10": {"on_each_member's_sign": {"agree": 5, "disagree": 0}, "on_each_pair's_order": {"agree": 9, "disagree": 0, "too_close_to_tell": 1}, "mean_difference": 0.08, "mean_absolute_difference_as_percent_of_the_mean_size": 7.2, "mean_absolute_difference_in_changes_between_members_as_percent_of_their_mean_size": 4.5}, "ωB97M-V against r²SCAN+rVV10": {"on_each_member's_sign": {"agree": 5, "disagree": 0}, "on_each_pair's_order": {"agree": 9, "disagree": 0, "too_close_to_tell": 1}, "mean_difference": 0.036, "mean_absolute_difference_as_percent_of_the_mean_size": 3.3, "mean_absolute_difference_in_changes_between_members_as_percent_of_their_mean_size": 6.2}}}]}